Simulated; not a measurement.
{"title": "Diffusion of Fe through Pd₂Si, as an interstitial", "series": ["Fe in silicides, between the sites", "Guests in Pd₂Si, between the sites"], "method": "Plane-wave PAW DFT in our DFT code, in a neutral periodic cell of the ideal crystal, of fixed size, at 0 K, with no zero-point energy or spin–orbit coupling. The learned potential PET-OMat-S 1.0 proposed starting structures, and gives none of the values. r²SCAN relaxed them with quicker settings: a 2×2×2 k-mesh, a smearing of 0.2 eV, coarser grids, larger cores for a host's late metals, and plane waves that fade out around 390 eV. r²SCAN's energies are single points at those structures, on a 6×6×5 mesh (interpolated from a coarser one) with that cutoff at 510 eV and a search for lower electronic and magnetic states, and are extrapolated from a smearing of 0.1 eV to none. PBEsol, RPBE and optB86b-vdW gave single points on the coarse mesh, with spin only where r²SCAN has moments and with those structures stretched to each one's own lattice, and take r²SCAN's correction for the mesh.", "search": "The potential found 13 forms and tried 81 paths between them. r²SCAN then made 19 relaxations, screened the saddles that could matter by single points, and made 13 climbing-image elastic bands, from bent starts. No saddle's vibrations were calculated. The search lets the guest push out a host atom that stays near, but adds no other defect to the ideal crystal. This is diffusion through the perfect lattice, while in a real film grain boundaries are often much faster.", "definitions": "The migration barrier is the highest saddle of the lowest path found on which the guest can travel without end, over the defect's lowest form. The highest saddle over the guest's own element is the solution energy plus the barrier. The guest comes from body-centred cubic Fe, whose atoms' moments, in μB, are 2.6 in r²SCAN, 2.1 in PBEsol, 2.2 in RPBE and 2.1 in optB86b-vdW. A relaxation volume is by how much the defect would swell the crystal at a fixed shape (which the bulk modulus also assumes), and directions are on the conventional cell's three axes.", "known_errors": "Interstitials' barriers in compounds haven't been checked against measurements. In tests, a final mesh 1.6 times as dense moved 9 barriers by 0.01 eV on average (0.4% of their size, and 0.03 eV at most), and 21 vacancies' formation energies by 0.03 eV on average (1.4% of their size, and 0.13 eV at most). Cells of twice the size moved 14 barriers by 0.09 eV on average (3.0% of their size, and 0.39 eV at most), and 12 vacancies' formation energies by 0.07 eV on average (2.3% of their size, and 0.29 eV at most). VASP in our DFT code's place moved 7 barriers by 0.01 eV on average (0.3% of their size, and 0.02 eV at most), and 4 vacancies' formation energies by 0.01 eV on average (0.3% of their size, and 0.02 eV at most). The search can miss a lower path or form. Of 53 routes that a test searched again, twice as hard and with other potentials, 4 ended with a saddle or a resting form over 0.1 eV lower, and 2 with one that much higher, by up to 23% of the barrier. ", "doubts": ["Some of these results are doubtful; see the notes after them."], "host": {"name": "Pd₂Si", "structure": "Fe₂P type", "space_group": "P-62m (189)", "r²SCAN lattice constants, Å": [6.468, 6.468, 3.505], "r²SCAN bulk modulus, GPa": 194, "supercell": "108 sites, at least 11.2 Å from their images", "formation energy, eV per atom": {"r²SCAN": -0.69, "PBEsol": -0.76, "RPBE": -0.66, "optB86b-vdW": -0.67}, "r²SCAN mean Bader charges, e": {"Pd": -0.38, "Si": 0.77}, "r²SCAN chemical potentials, in eV from the pure elements'": {"Pd-rich": {"Pd": 0.0, "Si": -2.08}, "Si-rich": {"Pd": -1.04, "Si": 0.0}}}, "values": {"migration barrier, eV": {"r²SCAN": 2.08, "PBEsol": 2.31, "RPBE": 1.85, "optB86b-vdW": 2.1}, "solution energy, eV": {"r²SCAN": 0.73, "PBEsol": 1.12, "RPBE": 0.78, "optB86b-vdW": 1.01}, "highest saddle over the guest's own element, eV": {"r²SCAN": 2.81, "PBEsol": 3.44, "RPBE": 2.63, "optB86b-vdW": 3.11}, "directions": "That barrier is for travel in all three dimensions.", "agreement": "r²SCAN, PBEsol, RPBE and optB86b-vdW put the migration barrier from 1.85 to 2.31 eV, a spread of 22% of r²SCAN's value."}, "rates": {"about": "Each is log₁₀ of a rate in s⁻¹, as ν exp(−E/kT) with that functional's energy. ν is 2.5 THz, the frequency in a sine-shaped well of the limiting hop's r²SCAN height, length and mass. That leaves out the entropy and the number of equivalent hops, which can add two or more decades, and an error of 0.1 eV is 0.75 decades at 400 °C.", "one interstitial's passages over the highest saddle": {"100 °C": {"r²SCAN": -15.7, "PBEsol": -18.9, "RPBE": -12.6, "optB86b-vdW": -16.0}, "400 °C": {"r²SCAN": -3.2, "PBEsol": -4.9, "RPBE": -1.5, "optB86b-vdW": -3.4}, "800 °C": {"r²SCAN": 2.6, "PBEsol": 1.5, "RPBE": 3.7, "optB86b-vdW": 2.5}}}, "the lowest form, in r²SCAN": {"form": "The guest lies off the sites, 1.75 Å from the nearest. Empty or shared site: Si (1.8 Å from the guest). An atom of Si (2.5 Å from the guest) lies off the sites, 2.41 Å from an atom of Pd.", "guest's nearest atoms' distances, Å": {"Si": [2.45, 2.45], "Pd": [2.46, 2.46, 2.46, 2.88, 2.89, 2.89, 2.89, 2.89, 2.89]}, "guest's Bader charge, e": 0.54, "guest's Bader volume, Å³": 11.1, "guest's moment, μB": 3.13, "relaxation volume, Å³": 14.7, "atoms around the guest (x y z from it, Å)": "Si 0.01 0.00 -2.45; Si 0.01 0.00 2.45; Pd 2.39 -0.58 0.00; Pd -1.70 -1.78 0.00; Pd -0.68 2.37 0.00; Pd -2.27 0.41 -1.74; Pd -2.27 0.41 1.74; Pd 0.79 -2.17 -1.74; Pd 0.79 -2.17 1.74; Pd 1.49 1.76 -1.74; Pd 1.49 1.76 1.74"}, "the highest saddle, in r²SCAN": {"on a hop in which": "the guest moves 2.98 Å, an atom of Pd moves 2.65 Å and an atom of Pd moves 2.08 Å", "guest's nearest atoms' distances, Å": {"Si": [2.5, 2.57], "Pd": [2.54, 2.64, 2.66, 2.71, 2.76, 2.79, 2.85]}, "guest's Bader charge, e": 0.62, "guest's Bader volume, Å³": 11.8, "guest's moment, μB": 3.08, "relaxation volume, Å³": 25.5, "atoms around the guest (x y z from it, Å)": "Si 0.92 -0.26 2.31; Pd -2.37 -0.28 0.86; Si 0.97 -0.26 -2.37; Pd 0.21 1.92 -1.80; Pd 0.21 1.95 1.79; Pd -0.60 -1.97 -1.77; Pd -0.55 -2.04 1.76; Pd 2.40 1.43 -0.06; Pd 1.65 -2.32 -0.06; Si -2.25 1.61 -1.74; Si -2.29 -2.39 -0.08; Si -2.31 1.84 1.80; Pd -1.49 3.15 -0.03"}, "path": {"about": "Energies here are r²SCAN's with the quicker settings, over form A, which is the lowest with the final ones. These hops can be repeated without end, and each round advances the guest by 3.23 Å along [1 0 0] on average.", "forms": {"A": {"energy, eV": 0.0, "form": "The guest lies off the sites, 1.75 Å from the nearest. Empty or shared site: Si (1.8 Å from the guest). An atom of Si (2.5 Å from the guest) lies off the sites, 2.41 Å from an atom of Pd."}, "B": {"energy, eV": 0.73, "form": "The guest is on a site of Pd, 0.08 Å from its centre. Empty or shared site: Pd (6.0 Å from the guest). An atom of Pd (4.5 Å from the guest) lies off the sites, 2.4 Å from an atom of Si. An atom of Pd (5.3 Å from the guest) lies off the sites, 2.36 Å from an atom of Si."}, "C": {"energy, eV": 0.89, "form": "The guest is on a site of Pd, 0.11 Å from its centre. Empty or shared site: Pd (2.8 Å from the guest). An atom of Pd (2.9 Å from the guest) lies off the sites, 2.39 Å from an atom of Si. An atom of Pd (3.2 Å from the guest) lies off the sites, 2.35 Å from an atom of Si."}}, "hops": [{"from": "A", "to": "B", "in which": "the guest moves 2.98 Å, an atom of Pd moves 2.65 Å and an atom of Pd moves 2.08 Å", "top, eV": 2.15}, {"from": "B", "to": "C", "in which": "an atom of Pd moves 1.34 Å and an atom of Pd moves 1.32 Å", "top, eV": 1.01}, {"from": "C", "to": "C", "in which": "an atom of Pd moves 1.43 Å and an atom of Pd moves 1.43 Å", "top, eV": 1.16}, {"from": "C", "to": "B", "in which": "an atom of Pd moves 1.34 Å and an atom of Pd moves 1.32 Å", "top, eV": 1.01}, {"from": "B", "to": "A", "in which": "the guest moves 2.98 Å, an atom of Pd moves 2.65 Å and an atom of Pd moves 2.08 Å", "top, eV": 2.15}]}, "notes_on_the_results": {"doubts": ["With the highest saddle the whole cell distorts (its far half by 0.25 Å), so that energy may depend much on the cell's size."]}, "run_times": ["r²SCAN relaxation of the perfect supercell, in our DFT code (108 atoms): 83 s on 16 vCPUs (AMD EPYC).", "r²SCAN single points at the full cutoff, on the fine mesh with a search for lower electronic states, and on the coarse mesh, in our DFT code, 4 runs (108 to 109 atoms): 29 to 42 s each on one H100.", "single points in PBEsol, RPBE, optB86b-vdW, in our DFT code, 2 runs (108 to 109 atoms): 16 to 69 s each on one H100.", "relaxations of a reference crystal or molecule in each functional, in our DFT code, 8 runs (1 to 9 atoms): 6 to 66 s each on 8 vCPUs (AMD EPYC, AMD EPYC 9755, Intel Xeon).", "a search for forms and paths with the learned potential PET-OMat-S 1.0, which only proposes structures, 2 runs (109 atoms): 1,038 to 1,209 s each on 8 vCPUs (Intel Xeon).", "a stretch of the search for the lowest path, which is many r²SCAN relaxations and elastic bands, in our DFT code (109 atoms): 1,551 s on one H100."]}